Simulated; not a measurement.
{"formula": "K2VSe2S", "space_group": "P-1", "property": "orbital make-up of the electronic states", "method": {"name": "r²SCAN+rVV10, with Löwdin's projections of the states", "program": "our DFT code", "known_error": "In our tests on 61 crystals, our DFT code and VASP agreed within 0.05 eV on a centre and 1 point on a share nine times in ten, but another choice of orbitals often changes a share by 10 to 60% of itself, and typically moves a centre by 0.1 eV, or by 0.3 for an early metal's d and 0.7 for a metal's p."}, "notes": ["Our DFT code projects the states on free atoms' orbitals, made orthogonal by Löwdin's method, and our own script averages over energy, so counts and shares are approximate.", "A shell's centre is the mean energy of the middle 80% of its filled states, over all its element's atoms, and its marks are the means around their 10% and 90% points. Its count includes its share of the bonds, so a formally empty shell has one too.", "Energies are from the valence-band top, and states are counted down to −17 eV. A shell may have gaps between its marks, so its centre is a mean and needn't be a level. Weight in a distant band can pull a mark far out, and the centre too.", "The shares of the highest filled and the lowest empty state are means over any states that are degenerate with them. Those within 0.3 eV can differ, since a flatter band nearby can outweigh that state.", "The rest of the states lies in shells that aren't named, such as most elements' outer s, or in no orbital, as between the atoms. Most metals' empty p shells aren't projected on, so their neighbours' counts and shares take in part of that weight.", "These states are calculated without spin–orbit coupling, which would split Se 4p."], "caution": "The crystal's structure or ground state is in some doubt; see the notes after the results.", "values": {"filled_shells": {"K 3p": {"electrons_per_atom": 6.0, "centre_eV": -13.84, "lower_mark_eV": -14.0, "upper_mark_eV": -13.6}, "V 3d": {"electrons_per_atom": 3.8, "centre_eV": -2.39, "lower_mark_eV": -5.3, "upper_mark_eV": -0.1}, "Se 4p": {"electrons_per_atom": 4.9, "centre_eV": -2.16, "lower_mark_eV": -3.1, "upper_mark_eV": -1.2}, "S 3p": {"electrons_per_atom": 4.7, "centre_eV": -3.36, "lower_mark_eV": -4.3, "upper_mark_eV": -1.6}}, "shares_within_0.3_eV_of_the_valence_band_top_percent": {"V 3d": 81, "Se 4p": 7, "S 3p": 5, "the rest": 7}, "shares_within_0.3_eV_of_the_conduction_band_bottom_percent": {"V 3d": 74, "Se 4p": 22, "the rest": 4}, "shares_of_the_highest_filled_state_percent": {"V 3d": 79, "S 3p": 7, "Se 4p": 7, "the rest": 7}, "shares_of_the_lowest_empty_state_percent": {"V 3d": 75, "Se 4p": 20, "the rest": 6}}, "structure": {"cell": {"a": 6.789, "b": 7.247, "c": 8.281, "alpha": 74.79, "beta": 69.12, "gamma": 67.54}, "sites": [["K", "2i", 0.0867, 0.1847, 0.1494], ["K", "2i", 0.344, 0.5656, 0.3118], ["V", "2i", 0.381, 0.0487, 0.664], ["Se", "2i", 0.1603, 0.3663, 0.724], ["Se", "2i", 0.3896, 0.8173, 0.909], ["S", "2i", 0.2774, 0.9447, 0.4862]], "relaxed_in": "r²SCAN+rVV10", "starting_structure": "a guess, made by putting other elements into another crystal's structure, and relaxing or resizing it with learned potentials"}, "ground_state": {"method": "r²SCAN+rVV10", "program": "our DFT code", "energy_above_hull_meV_per_atom": 2, "magnetic_order": "none"}, "notes_on_the_results": {"notes": ["The highest energy at which K 3p holds most of the states is −13.68 eV, and the next band begins 0.35 eV above that.", "The remaining notes are on the crystal's structure and ground state.", "At its size, the gap in r²SCAN+rVV10 is typically 20 to 40% too narrow, by our tests, and can be under half the real one."]}, "run_times": {"this_property": ["Our DFT code, r²SCAN+rVV10 single point with density of states (12 atoms, 100 k-points, 648-point k-mesh for the density of states): 3.1 min on 16 vCPUs (Intel Xeon)."]}}